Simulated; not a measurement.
{"what": "One Ar atom of 25 eV hits bare Si(100), with buckled dimers (p(2×2)), along the normal, as an ion from a plasma would", "aimed_at": "point 1 of an evenly scattered sequence", "series": "Other records change one of the energy, the projectile, the angle, the aim and the surface.", "method": "Born–Oppenheimer dynamics on r²SCAN forces from plane-wave PAW DFT in VASP, at a cutoff of 400 eV, with the PAW files Si_GW, H_GW and Ar_GW, the Γ point, Gaussian smearing of 0.08 eV and no dipole correction. Our script moved the atoms by velocity Verlet, with a varying time step. The slab was relaxed in r²SCAN, to forces of 0.04 eV/Å, and starts at rest, with no thermal or zero-point motion. The Ar arrives as a neutral atom with 25 eV far from the surface, and stands for an ion that has been neutralised on its way in. The atoms at the slab's back are on weak springs, with friction and a mass of at least 16 daltons, so that they take up the shock as a deep solid would. Atoms over 6.1 Å to the side of the first contact have a weaker friction, which takes up what would have spread sideways, unless the projectile has touched them or they're off their sites. Spin-polarised states are tried as atoms come loose. They're also tried every 70 steps while a bond is broken. If a trial's state is lower, and the atom or group that gains the moment is loose, that gets the difference back as motion, having been pulled back by too high a state. Otherwise the difference is lost. Whatever comes clear of the slab is taken out of the cell, and its energy is corrected for the rest of its way by calculating it and the slab apart. The run ends 60 fs after the last atom had 1 eV or was on its way out, or at a limit of time or steps. It goes on for up to 510 fs after the hardest collision while a halogen, or a projectile heavier than He, is driven in and most of the energy is potential, since it may then rebound. If a bond has changed, an atom other than H is over 2 Å from its place, or the slab has gained or lost an atom, it's then relaxed with its back held, which is a sudden quench.", "surface": "The slab was cut from the bulk crystal, with 7 atomic layers and an H-capped back. The lowest 2 layers and their H are held. The p(2×2) buckling stands in for the real face's closely related c(4×2). For this impact it was repeated sideways, to 2 times the area and thickened by 2.7 Å of its crystal. The cell is Si₁₄₄H₃₂, over 236 Å², and 11.9 Å thick. Here only 64 atoms count as its back, and the rest are free.", "known_errors": "This is one trajectory, and no yield or mean. The first collision changes smoothly with the aim and the energy, but what leaves and what damage stays can change wholly with a shift of a few tenths of an Å, as a real surface's vibrations would bring. The surface is undamaged, where one under a plasma is soon disordered. The electrons stay in their ground state, so an ion's neutralisation energy and any heating of the electrons are left out. Along the part of its path that lies no more than 1 Å outside the slab, Lindhard and Scharff's formula puts the projectile's loss to them at 1.1 eV (5% of its energy), which is only a rough guide for so slow an atom. The usual cells' sizes and frictions were tested with the learned potential NEP89 and a ZBL repulsion, on 780 impacts of Ar at 25 to 75 eV on 13 surfaces, against cells of about 800 to 1,500 atoms, which for the amorphous ones were wider but no deeper. The projectile's fate was the same in 97%, and the energy that it kept differed by a mean 0.4% of the impact's. Where either cell lost an atom off its top, both lost as many in about 70%. The counts of broken bonds differed by 28% of their mean. This sort of impact hasn't been checked against measurements.", "depths": "Depths count down from the host's top, which is the highest atom of its own elements in the slab at rest, outside any loose molecule, and are negative above that. Bonds are judged by distance.", "first_atoms_near_the_line_of_flight_in_r²SCAN": [{"atom": "Si", "depth_Å": 0.0, "off_the_line_by_Å": 1.79, "bonded_to": "3 Si", "its_shortest_bond_Å": 2.32}, {"atom": "Si", "depth_Å": 1.43, "off_the_line_by_Å": 0.84, "bonded_to": "4 Si", "its_shortest_bond_Å": 2.33}, {"atom": "Si", "depth_Å": 2.67, "off_the_line_by_Å": 1.49, "bonded_to": "4 Si", "its_shortest_bond_Å": 2.38}, {"atom": "Si", "depth_Å": 4.08, "off_the_line_by_Å": 1.92, "bonded_to": "4 Si", "its_shortest_bond_Å": 2.37}], "outcome_in_r²SCAN": "The Ar is reflected, and keeps 1.07 eV (4.3% of its energy). Nothing else leaves within 463 fs. No bond is left broken or new.", "the_trajectory_in_r²SCAN": {"fs": 463, "steps": 176, "the_projectile's_greatest_depth_Å": 1.28, "its_closest_approaches_Å": {"Si": 1.75}, "what_came_clear": [{"what": "Ar", "through": "the top", "clear_after_fs": 400, "kinetic_energy_far_away_eV": 1.07, "degrees_from_the_normal": 29, "turned_by_degrees": 151, "cost_of_the_rest_of_its_way_when_taken_out_eV": 0.02}], "greatest_kinetic_energy_of_one_of_the_slab's_atoms_eV": {"Si": {"in_the_trajectory": 4.22, "from_a_head-on_collision_of_two_free_atoms": 24.24}}, "where_the_energy_is_at_the_end_eV": {"the_motion_of_all_that_left": 1.07, "the_motion_of_all_that_stayed": 6.96, "potential_energy": 8.88, "taken_up_by_friction": 8.33, "lost_by_the_total's_error": -0.24}, "some_steps": {"columns": ["fs", "the projectile's depth, Å", "its kinetic energy, eV", "its nearest atom, Å", "the slab's kinetic energy, eV", "the potential energy, eV"], "rows": [[1.2, -3.32, 24.99, "Si 3.77", 0.0, 0.01], [7.1, -2.67, 24.89, "Si 3.21", 0.0, 0.12], [13.0, -2.02, 24.44, "Si 2.71", 0.01, 0.59], [19.1, -1.37, 23.07, "Si 2.30", 0.08, 1.9], [25.4, -0.73, 20.19, "Si 2.08", 0.46, 4.43], [32.3, -0.1, 15.92, "Si 1.87", 1.67, 7.49], [36.9, 0.26, 12.9, "Si 1.75", 3.33, 8.86], [40.2, 0.48, 11.34, "Si 1.79", 4.78, 8.96], [78.7, 1.25, 1.23, "Si 2.07", 10.98, 12.92], [180.7, 0.26, 0.92, "Si 3.35", 6.5, 16.39], [297.7, -1.67, 1.08, "Si 3.39", 7.41, 12.96], [378.7, -3.31, 1.1, "Si 3.97", 9.0, 9.27], [420.7, null, null, null, 8.85, 8.19], [462.7, null, null, null, 6.96, 8.88]]}}, "the_hardest_collision": {"about": "The step with the greatest force on the projectile, before anything had left. Its potential energy counts from the slab at rest and the projectile far away, and is a single point in each method on r²SCAN's structures. ", "fs": 36.9, "depth_Å": 0.26, "nearest_atom": "Si", "distance_Å": 1.75, "r²SCAN_force_eV_per_Å": 17.8, "the_projectile's_kinetic_energy_eV": 12.9, "potential_energy_eV": {"r²SCAN": 8.86, "r²SCAN+rVV10": 8.7, "PBEsol": 8.16, "RPBE": 9.32}, "the_methods'_spread": "1.16 eV, which is 5% of the impact's energy"}, "starting_structure": {"about": "36 atoms at and beneath the first contact, relaxed in r²SCAN. All places are in Cartesian Å, with x and y from the aim, and z from the host's top. The line of flight crosses x = y = 0 at z = 1.99.", "cell": [[10.872, 10.872, 0.0], [-10.872, 10.872, 0.0], [0.0, 0.0, 25.9]], "r²SCAN_gap_on_these_k-points_eV": 0.43, "atoms": ["Si -1.78 -0.08 0.00", "Si 3.65 5.36 0.00", "Si -0.88 4.45 -0.01", "Si 4.55 -0.98 -0.01", "Si -6.32 -0.98 -0.01", "Si -0.88 -6.42 -0.01", "Si -4.76 -2.54 -0.70", "Si 0.69 2.89 -0.71", "Si 2.09 -3.95 -0.71", "Si -3.34 1.48 -0.71", "Si -0.12 0.83 -1.43", "Si -2.70 -1.73 -1.43", "Si 2.74 3.70 -1.44", "Si 2.91 -1.90 -1.45", "Si -2.53 3.54 -1.45", "Si 0.04 -4.76 -1.45", "Si -5.40 0.67 -1.45", "Si 5.47 0.67 -1.45", "Si 0.04 6.11 -1.45", "Si -1.33 -3.25 -2.67", "Si 1.39 -0.53 -2.67", "Si 4.11 2.19 -2.68", "Si -1.32 2.18 -2.98", "Si -4.04 -0.53 -2.98", "Si 1.39 4.90 -2.98", "Si 4.11 -3.25 -2.98", "Si 0.05 -1.92 -4.08", "Si 2.73 0.85 -4.08", "Si -2.71 -4.59 -4.08", "Si -2.66 0.81 -4.31", "Si 0.01 3.57 -4.31", "Si -1.27 -0.59 -5.55", "Si 1.41 2.17 -5.55", "Si 1.37 -3.23 -5.55", "Si 4.05 -0.48 -5.55", "Si 0.05 0.81 -6.90"]}, "run_times": ["r²SCAN relaxation in VASP (176 atoms): 1,310 s on 32 vCPUs (Intel Xeon).", "single points of a free atom or molecule in VASP, in several spin states (r²SCAN) (1 atoms): 32 s on 16 vCPUs (AMD EPYC).", "a leg of a r²SCAN trajectory in VASP, 3 runs (177 atoms): 2,551 to 7,305 s each on 32 vCPUs (AMD EPYC).", "single points in VASP (r²SCAN, r²SCAN+rVV10, PBEsol, RPBE), 2 runs (176 to 177 atoms): 286 to 602 s each on 32 vCPUs (AMD EPYC).", "single points of a free atom or molecule in VASP, in several spin states (r²SCAN, r²SCAN+rVV10, PBEsol, RPBE) (1 atoms): 54 s on 16 vCPUs (AMD EPYC).", "r²SCAN single point in VASP, with Bader's charges by critic2 (176 atoms): 283 s on 32 vCPUs (AMD EPYC)."]}